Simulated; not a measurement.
{"formula": "Ti3Pd2Si3", "space_group": "Cmcm", "property": "orbital make-up of the electronic states", "method": {"name": "r²SCAN, with Löwdin's projections of the states", "program": "our DFT code", "known_error": "In our tests on 61 crystals, our DFT code and VASP agreed within 0.05 eV on a centre and 1 point on a share nine times in ten, but another choice of orbitals often changes a share by 10 to 60% of itself, and typically moves a centre by 0.1 eV, or by 0.3 for an early metal's d and 0.7 for a metal's p."}, "notes": ["Our DFT code projects the states on free atoms' orbitals, made orthogonal by Löwdin's method, and our own script averages over energy, so counts and shares are approximate.", "A shell's centre is the mean energy of the middle 80% of its filled states, over all its element's atoms, and its marks are the means around their 10% and 90% points. Its count includes its share of the bonds, so a formally empty shell has one too.", "Energies are from the Fermi level, and states are counted down to −12 eV, or −17 for Ti 3d and Si 3p. A shell may have gaps between its marks, so its centre is a mean and needn't be a level. Weight in a distant band can pull a mark far out, and the centre too.", "Densities of states are of both spins, and are converged to about 5%, except beside narrow peaks and in dips. Those at the Fermi level are averaged over about 0.1 eV, so beside a steep edge they take in its tail.", "The rest of the states lies in shells that aren't named, such as most elements' outer s, or in no orbital, as between the atoms. Most metals' empty p shells aren't projected on, so their neighbours' counts and shares take in part of that weight."], "structure": {"cell": {"a": 3.761, "b": 10.182, "c": 12.52}, "sites": [["Ti", "4c", 0, 0.1347, 0.25], ["Ti", "8f", 0, 0.4406, 0.1221], ["Pd", "8f", 0, 0.2734, 0.5887], ["Si", "4c", 0, 0.8581, 0.25], ["Si", "8f", 0, 0.0982, 0.0437]], "relaxed_in": "r²SCAN", "starting_structure": "a guess, made by putting other elements into a known structure and scaling its cell"}, "values": {"filled_shells": {"Ti 3d": {"electrons_per_atom": 2.9, "centre_eV": -1.7, "lower_mark_eV": -5.3, "upper_mark_eV": -0.3}, "Pd 4d": {"electrons_per_atom": 9.2, "centre_eV": -4.46, "lower_mark_eV": -6.2, "upper_mark_eV": -2.3}, "Si 3p": {"electrons_per_atom": 3.1, "centre_eV": -3.73, "lower_mark_eV": -6.8, "upper_mark_eV": -1.1}}, "states_at_the_fermi_level_per_eV_per_atom": 0.62, "mean_states_per_eV_per_atom_in_ranges_from_the_fermi_level": {"−1.5 to 0 eV": 0.63, "−0.3 to 0 eV": 0.54, "0 to 0.3 eV": 0.6, "0 to 1.5 eV": 0.66}, "shares_at_the_fermi_level_percent": {"Ti 3d": 74, "Si 3p": 10, "Pd 4d": 8, "the rest": 7}, "states_at_the_fermi_level_per_eV_per_atom_of_its_element": {"Ti 3d": 1.23, "Pd 4d": 0.21, "Si 3p": 0.17}}, "ground_state": {"method": "r²SCAN", "program": "our DFT code", "energy_above_hull_meV_per_atom": 67, "magnetic_order": "none"}, "notes_on_the_results": {"notes": ["Within 1.5 eV of the Fermi level the density of states, per eV and atom and averaged over about 0.1 eV, is highest (0.91) at −0.60 eV. Within 1.5 eV of the Fermi level it is lowest (0.36) at +0.40 eV."]}, "run_times": {"this_property": ["Our DFT code, r²SCAN single point with density of states (16 atoms, 300 k-points, 2,166-point k-mesh for the density of states): 49 s on 16 vCPUs (AMD EPYC)."]}}